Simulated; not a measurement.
{"material": "P-3m1 HfTe₂(0001) on Pnma Ca₃AsN(110)", "family": "metals on semiconductors and insulators", "design": {"substrate": "Ca3AsN", "film": "HfTe2", "fit": 1}, "method": "One abrupt interface between two stoichiometric slabs in vacuum, at 0 K, with the film strained to the substrate. Indices are on the axes of each space group's standard setting. Each crystal was relaxed beforehand in r²SCAN+rVV10 in VASP. The learned potential PET-MAD ranked its faces and endings, and with D3 chose the arrangement, and but for magnetic metals and some other magnets set the film's thinning and inner displacements and each slab's far face, which DFT holds as they are. r²SCAN+rVV10 in our DFT code (PAW, 480 eV, dipole correction) relaxed up to 6 Å on each side of the interface, and the same atoms of each slab alone, for up to three pairs of endings. The values are those of the pair with the highest work of separation less the cost of its two cuts, which is the potential's less what the bare slabs gain in DFT. Band edges are those of the unstrained bulk crystals in HSE06, plus any spin–orbit shift from r²SCAN in VASP, lined up by the atoms' potentials in each slab's middle, and followed to the interface along any field there.", "check_against_measurements": {"summary": "The barriers were compared with published measurements on 249 pairs, whatever face was measured and with a pair's two barriers related by its measured gap, and were 0.45 eV off for electrons and 0.53 for holes (root mean square), with the largest misses on wide gaps. Their differences between two substrates under one metal beat predicting none, though for electrons only narrowly without the gaps of over 5 eV, but those between two metals on one substrate didn't: they were 0.44 eV off against 0.38, though 70% of those measured at 0.2 eV or more had the right sign. The works were compared with those of 62 pairs, mostly from liquid drops on ceramics or glass and then raised by 28% (the median by which the solid metals' calculated surface energies exceed their liquids' measured surface tensions), and were 0.76 J/m² too high on average, most of all on nitrides, SiC and diamond, and their differences were worse than predicting none (1.04 against 0.54 J/m²). The dipole is unchecked. Where two metals' barriers were calculated to differ by 0.65 eV or more, the measured difference was typically a third of that, so a ranking of metals is the calculation's, and may not hold in real contacts. The 25 electron barriers that were calculated at 0.6 eV or less, with 1.5 eV or more for holes, were 0.5 eV too low on average. About a fifth of the library was added after this comparison: most of its magnets, ordered alloys and semimetals, every crystal of over 24 atoms, and those with Pr, Nd or a noble gas. Eleven electron barriers with those metals, seven of them Cr's, were then 0.77 eV off, or 0.43 without Cr on BN, which was 2.2 eV too low. Three more were stopped unfinished.", "properties": {"electron barrier": {"bar": "missed, with an error in a change of substrate of 0.63 eV, against a bar of 0.40 and 1.31 for predicting no change", "least_change_taken_as_resolved": "0.65 eV"}, "hole barrier": {"bar": "missed, with an error in a change of substrate of 0.80 eV, against a bar of 0.40 and 1.71 for predicting no change", "least_change_taken_as_resolved": "0.8 eV"}}, "failed": {"a barrier's change between two metals on one substrate": "an error of 0.44 eV, against a bar of 0.40 and 0.38 for predicting no change", "work of separation": "an error in a change of 1.04 J/m², against a bar of 0.45 and 0.54 for predicting no change"}}, "known_limit": "Against measurements of liquid metals on crystals with a gap, this method's works of separation did worse than predicting no change. They are those of ideal, clean faces, and can be many times the measured ones, above all on diamond, SiC and nitrides.", "warnings": ["Nothing tests how far the two crystals would react in time, or whether this interface could be grown. Other faces, endings or oxygen contents can give very different values."], "caution": "Some of these results are doubtful; see the notes after them.", "substrate": {"formula": "Ca3AsN", "space_group": "Pnma", "lattice_lengths_A": [6.69, 9.496, 6.699], "face": "(110)", "cells_in_the_ending": 1, "outer_planes_before_relaxing": "Ca₃As, N₂ at 1.4 Å, Ca₄As at 2.7 Å, Ca₂As at 2.9 Å (the cut goes through a plane of Ca₆As₂, and leaves it partly filled, with Ca₃As)", "on_the_relaxed_bare_face": "each element's outermost atom lies at a depth of 0.0 Å for Ca, 0.0 Å for As and 1.2 Å for N", "hse06_gap_eV": 1.63, "r2scan_rvv10_gap_without_spin_orbit_coupling_eV": 1.2, "spin_orbit_coupling_included": true, "bare_ionisation_energy_eV": 2.6, "bare_electron_affinity_eV": 0.97}, "film": {"formula": "HfTe2", "space_group": "P-3m1", "lattice_lengths_A": [3.964, 3.964, 6.768], "face": "(0001)", "cells_in_the_ending": 1, "outer_planes_before_relaxing": "Te, Hf at 1.7 Å", "on_the_relaxed_bare_face": "each element's outermost atom lies at a depth of 0.0 Å for Te and 1.8 Å for Hf", "note": "The lattice lengths are the unstrained crystal's, and the bare levels the strained film's.", "bare_work_function_eV": 4.78}, "fit": "6 cells of HfTe₂(0001) on 1 of Ca₃AsN(110), with [1-100] along [001], in 77.8 Å² and 126 atoms; the film is strained by −2.3% and −2.4% in the plane and +1.9% along its normal", "values": {"electron_barrier_eV": 1.59, "hole_barrier_eV": 0.04, "work_of_separation_J_per_m2": 0.65, "shortest_distance_across_A": 3.11, "interface_dipole_eV": 2.22}, "standard_errors": {"electron_barrier_eV": 0.2, "hole_barrier_eV": 0.2, "interface_dipole_eV": 0.2}, "definitions": {"electron_barrier_eV": "The substrate's conduction edge less the Fermi level.", "hole_barrier_eV": "The Fermi level less the substrate's valence edge.", "work_of_separation_J_per_m2": "The energy to part the interface into two relaxed slabs, with the film still strained.", "shortest_distance_across_A": "The shortest distance between an atom of the substrate and one of the film.", "interface_dipole_eV": "How far joining raises the film's levels against the substrate's, from where a common vacuum level puts them.", "standard_errors": "Rough allowances for tied endings, a field in a slab, charge in r²SCAN's bands or a semimetal's gap on the k-mesh. They aren't statistical, and leave out the method's own error."}, "search": ["the learned potential PET-MAD, with D3's dispersion, relaxed 32 placings of 2 pairs of endings, and has a work of separation of 0.74 J/m² for this one", "Ca₃AsN ends, before relaxing and in one cell of its face, in Ca₃As, N₂ at 1.4 Å, Ca₄As at 2.7 Å, Ca₂As at 2.9 Å (the cut goes through a plane of Ca₆As₂, and leaves it partly filled, with Ca₃As)", "HfTe₂ ends, before relaxing and in one cell of its face, in Te, Hf at 1.7 Å"], "other_endings": ["in the same DFT with Ca₃AsN ending in Ca₂As, Ca at 0.3 Å, N₂ at 1.4 Å, Ca₄As at 2.7 Å (the cut goes through a plane of Ca₅As₂, and leaves it partly filled, with Ca₂As), which ranks 0.05 J/m² behind: electron barrier 1.53 eV, hole barrier 0.10 eV, dipole +2.34 eV and work of separation 0.68 J/m², with a bare ionisation energy of 2.54 eV for Ca₃AsN and Te–Ca nearest across (its joined cell's furthest atom, of Ca, moved 1.55 Å; less sure, for charge in r²SCAN's own bands, states deep in a bare slab's gap, a rearranged joined cell and a rearranged bare slab)"], "bonding": "shortest distance across 3.11 Å (Te–Ca, the film's atom first); contacts within 1.17 times their covalent radii and 0.7 Å of both atoms' shortest: Te–Ca 9.0 per nm² at 3.11–3.46 Å", "structure": {"cell_A": [[6.699, 0.0, 0.0], [0.0, 11.616, 0.0], [0.0, 0.0, 50.4]], "symbols": "Ca Ca As Ca N N Ca As Ca Ca Ca Ca As Ca N N Ca As Ca Ca Ca Ca As Ca N N Ca As Ca Ca Ca Ca As Ca N N Ca As Ca Ca Ca Ca As Ca N N Ca As Ca Ca Ca Ca As Ca N N Ca As Ca Ca Ca Ca As Ca N N Ca As Ca Ca Ca Ca As Ca N N Ca As Ca Ca Ca Ca As Ca N N Ca As Ca Ca Te Hf Te Te Hf Te Te Hf Te Te Hf Te Te Hf Te Te Hf Te Te Hf Te Te Hf Te Te Hf Te Te Hf Te Te Hf Te Te Hf Te", "substrate_atoms": 90, "positions_from_the_learned_potential_A": [[6.29, 2.01, 6.6], [1.98, 11.05, 6.77], [3.22, 2.03, 6.64], [2.18, 4.77, 6.56], [0.11, 0.19, 7.78], [3.35, 5.87, 7.92], [5.16, 6.95, 8.53], [3.2, 9.72, 9.22], [4.7, 0.66, 8.97], [3.8, 3.95, 9.11], [0.17, 9.96, 9.3], [1.47, 1.48, 9.23], [0.13, 4.13, 9.05], [1.93, 6.86, 9.35], [3.4, 2.0, 10.51], [6.63, 7.85, 10.34], [4.77, 8.71, 11.55], [0.01, 0.04, 11.82], [5.23, 2.65, 11.79], [6.44, 5.83, 11.66], [3.11, 0.06, 11.83], [1.87, 3.23, 11.87], [3.34, 5.93, 11.87], [1.48, 8.76, 12.06], [0.0, 3.94, 13.17], [3.35, 9.75, 13.17], [5.22, 10.73, 14.28], [3.36, 1.95, 14.47], [4.82, 4.65, 14.47], [3.58, 7.79, 14.51], [0.23, 2.01, 14.56], [1.48, 5.15, 14.6], [0.01, 7.85, 14.61], [1.87, 10.68, 14.8], [3.35, 5.86, 15.91], [0.0, 0.06, 15.91], [4.82, 1.04, 17.01], [6.69, 3.87, 17.2], [5.22, 6.57, 17.21], [6.47, 9.71, 17.25], [3.12, 3.94, 17.3], [1.87, 7.08, 17.34], [3.34, 9.78, 17.34], [1.48, 1.0, 17.53], [0.0, 7.79, 18.64], [3.35, 1.98, 18.64], [5.22, 2.97, 19.75], [3.36, 5.8, 19.94], [4.82, 8.5, 19.94], [3.58, 0.03, 19.98], [0.23, 5.87, 20.03], [1.48, 9.01, 20.07], [0.01, 0.09, 20.08], [1.87, 2.92, 20.27], [3.35, 9.72, 21.38], [0.0, 3.91, 21.38], [4.82, 4.9, 22.48], [6.69, 7.73, 22.67], [5.22, 10.43, 22.68], [6.47, 1.95, 22.72], [3.12, 7.79, 22.77], [1.87, 10.93, 22.81], [3.34, 2.02, 22.81], [1.48, 4.85, 23.0], [0.0, 0.03, 24.11], [3.35, 5.84, 24.11], [5.22, 6.82, 25.22], [3.4, 9.6, 25.25], [4.75, 0.67, 25.36], [3.57, 3.9, 25.46], [0.27, 9.74, 25.62], [1.37, 1.32, 25.55], [6.68, 3.98, 25.42], [1.92, 6.83, 25.79], [3.28, 1.95, 26.71], [0.04, 7.72, 26.98], [4.68, 8.69, 27.94], [6.6, 11.5, 27.99], [5.2, 2.51, 28.0], [6.48, 5.6, 28.06], [2.97, 11.59, 28.09], [1.97, 3.28, 28.35], [3.5, 5.8, 28.06], [1.35, 8.66, 28.85], [6.57, 3.67, 29.48], [3.21, 9.67, 29.28], [3.78, 10.59, 31.11], [3.45, 1.82, 30.4], [4.79, 4.38, 30.73], [0.33, 1.7, 30.6], [3.6, 6.51, 43.84], [4.71, 4.56, 42.05], [2.48, 4.57, 40.26], [3.57, 6.52, 36.9], [4.67, 4.6, 35.12], [2.44, 4.53, 33.3], [3.6, 10.38, 43.84], [4.71, 8.44, 42.05], [2.48, 8.44, 40.26], [3.62, 10.32, 36.98], [4.7, 8.41, 35.11], [2.45, 8.45, 33.3], [0.25, 8.44, 43.84], [1.36, 6.5, 42.05], [5.83, 6.5, 40.26], [0.22, 8.4, 36.91], [1.35, 6.48, 35.09], [5.82, 6.51, 33.25], [3.6, 2.63, 43.84], [4.71, 0.69, 42.05], [2.48, 0.7, 40.26], [3.61, 2.68, 36.97], [4.68, 0.69, 35.24], [2.46, 0.74, 33.44], [0.25, 0.7, 43.84], [1.36, 10.37, 42.05], [5.83, 10.38, 40.26], [0.24, 0.7, 36.98], [1.4, 10.36, 35.23], [5.89, 10.42, 33.39], [0.25, 4.57, 43.84], [1.36, 2.63, 42.05], [5.83, 2.63, 40.26], [0.21, 4.61, 36.92], [1.38, 2.66, 35.22], [5.8, 2.61, 33.42]], "relaxed_positions_A": [[6.29, 2.01, 6.6], [1.98, 11.05, 6.77], [3.22, 2.03, 6.64], [2.18, 4.77, 6.56], [0.11, 0.19, 7.78], [3.35, 5.87, 7.92], [5.16, 6.95, 8.53], [3.2, 9.72, 9.22], [4.7, 0.66, 8.97], [3.8, 3.95, 9.11], [0.17, 9.96, 9.3], [1.47, 1.48, 9.23], [0.13, 4.13, 9.05], [1.93, 6.86, 9.35], [3.4, 2.0, 10.51], [6.63, 7.85, 10.34], [4.77, 8.71, 11.55], [0.01, 0.04, 11.82], [5.23, 2.65, 11.79], [6.44, 5.83, 11.66], [3.11, 0.06, 11.83], [1.87, 3.23, 11.87], [3.34, 5.93, 11.87], [1.48, 8.76, 12.06], [0.0, 3.94, 13.17], [3.35, 9.75, 13.17], [5.22, 10.73, 14.28], [3.36, 1.95, 14.47], [4.82, 4.65, 14.47], [3.58, 7.79, 14.51], [0.23, 2.01, 14.56], [1.48, 5.15, 14.6], [0.01, 7.85, 14.61], [1.87, 10.68, 14.8], [3.35, 5.86, 15.91], [0.0, 0.06, 15.91], [4.82, 1.04, 17.01], [6.69, 3.87, 17.2], [5.22, 6.57, 17.21], [6.47, 9.71, 17.25], [3.12, 3.94, 17.3], [1.87, 7.08, 17.34], [3.34, 9.78, 17.34], [1.48, 1.0, 17.53], [0.0, 7.79, 18.64], [3.35, 1.98, 18.64], [5.22, 2.97, 19.75], [3.36, 5.8, 19.94], [4.82, 8.5, 19.94], [3.58, 0.03, 19.98], [0.23, 5.87, 20.03], [1.48, 9.01, 20.07], [0.01, 0.09, 20.08], [1.87, 2.92, 20.27], [3.35, 9.72, 21.38], [0.0, 3.91, 21.38], [4.82, 4.9, 22.48], [6.69, 7.73, 22.67], [5.22, 10.43, 22.68], [6.47, 1.95, 22.72], [3.12, 7.79, 22.77], [1.87, 10.93, 22.81], [3.34, 2.02, 22.81], [1.48, 4.85, 23.0], [0.0, 0.03, 24.11], [3.35, 5.84, 24.11], [5.22, 6.82, 25.22], [3.41, 9.61, 25.28], [4.76, 0.7, 25.35], [3.53, 3.9, 25.45], [0.23, 9.74, 25.61], [1.39, 1.29, 25.56], [6.68, 3.96, 25.44], [1.93, 6.86, 25.8], [3.29, 1.93, 26.76], [0.03, 7.72, 26.99], [4.64, 8.61, 27.96], [6.61, 11.54, 28.0], [5.21, 2.6, 27.96], [6.54, 5.59, 28.06], [3.05, 11.55, 28.11], [1.95, 3.22, 28.4], [3.53, 5.73, 28.07], [1.26, 8.76, 28.84], [6.56, 3.66, 29.51], [3.2, 9.63, 29.3], [3.71, 10.49, 31.18], [3.49, 1.76, 30.46], [4.79, 4.42, 30.75], [0.18, 1.64, 30.59], [3.63, 6.55, 43.77], [4.74, 4.6, 41.98], [2.51, 4.61, 40.19], [3.61, 6.57, 36.9], [4.7, 4.63, 35.15], [2.47, 4.59, 33.32], [3.63, 10.42, 43.77], [4.74, 8.48, 41.98], [2.51, 8.48, 40.19], [3.65, 10.38, 36.95], [4.73, 8.48, 35.11], [2.47, 8.47, 33.33], [0.28, 8.48, 43.77], [1.39, 6.54, 41.98], [5.86, 6.55, 40.19], [0.27, 8.48, 36.88], [1.37, 6.5, 35.12], [5.84, 6.54, 33.27], [3.63, 2.67, 43.77], [4.74, 0.73, 41.98], [2.51, 0.74, 40.19], [3.63, 2.71, 36.97], [4.72, 0.74, 35.23], [2.51, 0.83, 33.4], [0.28, 0.74, 43.77], [1.39, 10.41, 41.98], [5.86, 10.42, 40.19], [0.26, 0.74, 36.98], [1.44, 10.46, 35.19], [5.93, 10.46, 33.36], [0.28, 4.61, 43.77], [1.39, 2.67, 41.98], [5.86, 2.67, 40.19], [0.24, 4.64, 36.93], [1.4, 2.68, 35.21], [5.84, 2.67, 33.42]], "largest_force_eV_per_A": 0.03}, "notes_on_the_results": {"warnings": ["Alone, the slab of Ca₃AsN has states deep in its gap, as a face that isn't fully reconstructed does. Its bare levels, the dipole and the work may therefore be far from a real surface's, and so may the line-up where the crystals hardly bond.", "The Fermi level has reached r²SCAN's own valence band, whose carriers hold it back, so the barriers are less sure. The edges are read just behind the relaxed atoms.", "HfTe₂ has few states at its Fermi level, which its faces, strain or doping can therefore move, and it's calculated without spin–orbit coupling.", "The joined cell has rearranged, moving an atom of Ca in Ca₃AsN by 1.6 Å, and another search could end elsewhere."]}, "run_times": ["structure search with the learned potential PET-MAD and D3 (126 atoms): 309 s on 16 vCPUs (AMD EPYC).", "r²SCAN+rVV10 potentials and edges of a bulk crystal in our DFT code (20 atoms): 7 s on 16 vCPUs (AMD EPYC).", "HSE06 band edges of a bulk crystal in our DFT code (20 atoms): 8 s on 60 vCPUs (AMD EPYC).", "r²SCAN+rVV10 relaxation of a slab in our DFT code, 5 runs (36 to 126 atoms): 41 to 1,842 s each on 16 vCPUs (Intel Xeon).", "r²SCAN+rVV10 single point of a slab in our DFT code, 4 runs (90 to 126 atoms): 197 to 1,127 s each on 60 vCPUs (AMD EPYC, Intel Xeon).", "r²SCAN+rVV10 single point of a slab in our DFT code (36 atoms): 200 s on 16 vCPUs (Intel Xeon)."]}